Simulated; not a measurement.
{"series": "Selective deposition: Ru(tmm)(CO)₃ [tricarbonyl(trimethylenemethane)ruthenium] on a layer of each inhibitor on Mo(110), with half a layer of O in threefold hollows (2×1)", "what_changes": "the inhibitor", "about": "These values are gathered from the members' own records, and the series may have further members that aren't given here. A pair of members is compared in the methods that have both. The methods disagree on it if two put it in opposite orders, each by more than any stated margin, and it's otherwise too close to tell if one is within that margin. Signs are counted likewise. A percentage is null where the mean size is within the margin. Agreement between methods doesn't show that they're right.", "quantities": [{"quantity": "the whole precursor's adsorption energy on the full layer, in eV", "methods_and_checks": ["Plane-wave PAW DFT on slabs in the DFT code. Learned potentials proposed the structures, r²SCAN+rVV10 converged them, and any other method is a single point on those. Energies have no zero-point terms. Each member has the fastest of its searched reactions, by transition-state theory at 250 °C and 10 Pa, so the sort can change along the series. A product can fall back until its by-product leaves, or until a further step uses it up, which is assumed to take a second. An H atom that splits off an arriving molecule on a metal is assumed not to return. The layer is one packing in a small periodic cell, on an ideal slab, and a missing molecule repeats in every cell. A real layer has a range of gaps, and boundaries and dirt, and can spread aside to make room. A co-reactant can also change it, as by hydrolysing a silane's remaining ligands. So these numbers don't say whether a real film grows. No barrier in a layer has been checked against a measurement. Forty cases on layers were searched again, from another seed and with twice the effort. In r²SCAN+rVV10, 76 bound states moved by 0.06 eV on average (5% of the binding), and three were lower by 0.2 to 0.9 eV. 126 reactions' tops moved by 0.15 eV (13% of their mean distance from the gas's level): 12 were lower by 0.2 to 1.3 eV, and 14 higher by 0.2 to 1.0. So the fastest rate at 250 °C moved over a hundredfold on 17 of 75 faces. Both searches share their potentials and their rules for sites, and can miss the same path. These are calculated steps on ideal slabs, and no forecast of whether or where a film grows, even where the methods agree. A rule that we built on such steps called 22 of 50 published cases of selective deposition rightly (44%), where always saying “no selectivity” gets 25."], "members": [{"member": "BuSH [butanethiol]", "r²SCAN+rVV10": -0.56, "rev-vdW-DF2": -0.48, "optB88-vdW": -0.73}]}, {"quantity": "the energy of the fastest reaction's top on the full layer, from the reactants, in eV", "methods_and_checks": ["Plane-wave PAW DFT on slabs in the DFT code. Learned potentials proposed the structures, r²SCAN+rVV10 converged them, and any other method is a single point on those. Energies have no zero-point terms. Each member has the fastest of its searched reactions, by transition-state theory at 250 °C and 10 Pa, so the sort can change along the series. A product can fall back until its by-product leaves, or until a further step uses it up, which is assumed to take a second. An H atom that splits off an arriving molecule on a metal is assumed not to return. The layer is one packing in a small periodic cell, on an ideal slab, and a missing molecule repeats in every cell. A real layer has a range of gaps, and boundaries and dirt, and can spread aside to make room. A co-reactant can also change it, as by hydrolysing a silane's remaining ligands. So these numbers don't say whether a real film grows. No barrier in a layer has been checked against a measurement. Forty cases on layers were searched again, from another seed and with twice the effort. In r²SCAN+rVV10, 76 bound states moved by 0.06 eV on average (5% of the binding), and three were lower by 0.2 to 0.9 eV. 126 reactions' tops moved by 0.15 eV (13% of their mean distance from the gas's level): 12 were lower by 0.2 to 1.3 eV, and 14 higher by 0.2 to 1.0. So the fastest rate at 250 °C moved over a hundredfold on 17 of 75 faces. Both searches share their potentials and their rules for sites, and can miss the same path. These are calculated steps on ideal slabs, and no forecast of whether or where a film grows, even where the methods agree. A rule that we built on such steps called 22 of 50 published cases of selective deposition rightly (44%), where always saying “no selectivity” gets 25."], "members": [{"member": "BuSH [butanethiol]", "note": "Ru(tmm)(CO)₃ → Ru(tmm)(CO)₂* + CO*.", "r²SCAN+rVV10": 2.6, "rev-vdW-DF2": 2.88, "optB88-vdW": 2.45}]}, {"quantity": "the whole precursor's adsorption energy on the layer with one molecule missing, in eV", "methods_and_checks": ["Plane-wave PAW DFT on slabs in the DFT code. Learned potentials proposed the structures, r²SCAN+rVV10 converged them, and any other method is a single point on those. Energies have no zero-point terms. Each member has the fastest of its searched reactions, by transition-state theory at 250 °C and 10 Pa, so the sort can change along the series. A product can fall back until its by-product leaves, or until a further step uses it up, which is assumed to take a second. An H atom that splits off an arriving molecule on a metal is assumed not to return. The layer is one packing in a small periodic cell, on an ideal slab, and a missing molecule repeats in every cell. A real layer has a range of gaps, and boundaries and dirt, and can spread aside to make room. A co-reactant can also change it, as by hydrolysing a silane's remaining ligands. So these numbers don't say whether a real film grows. No barrier in a layer has been checked against a measurement. Forty cases on layers were searched again, from another seed and with twice the effort. In r²SCAN+rVV10, 76 bound states moved by 0.06 eV on average (5% of the binding), and three were lower by 0.2 to 0.9 eV. 126 reactions' tops moved by 0.15 eV (13% of their mean distance from the gas's level): 12 were lower by 0.2 to 1.3 eV, and 14 higher by 0.2 to 1.0. So the fastest rate at 250 °C moved over a hundredfold on 17 of 75 faces. Both searches share their potentials and their rules for sites, and can miss the same path. These are calculated steps on ideal slabs, and no forecast of whether or where a film grows, even where the methods agree. A rule that we built on such steps called 22 of 50 published cases of selective deposition rightly (44%), where always saying “no selectivity” gets 25."], "members": [{"member": "BuSH [butanethiol]", "r²SCAN+rVV10": -0.47, "rev-vdW-DF2": -0.38, "optB88-vdW": -0.63}]}, {"quantity": "the energy of the fastest reaction's top on the layer with one molecule missing, from the reactants, in eV", "methods_and_checks": ["Plane-wave PAW DFT on slabs in the DFT code. Learned potentials proposed the structures, r²SCAN+rVV10 converged them, and any other method is a single point on those. Energies have no zero-point terms. Each member has the fastest of its searched reactions, by transition-state theory at 250 °C and 10 Pa, so the sort can change along the series. A product can fall back until its by-product leaves, or until a further step uses it up, which is assumed to take a second. An H atom that splits off an arriving molecule on a metal is assumed not to return. The layer is one packing in a small periodic cell, on an ideal slab, and a missing molecule repeats in every cell. A real layer has a range of gaps, and boundaries and dirt, and can spread aside to make room. A co-reactant can also change it, as by hydrolysing a silane's remaining ligands. So these numbers don't say whether a real film grows. No barrier in a layer has been checked against a measurement. Forty cases on layers were searched again, from another seed and with twice the effort. In r²SCAN+rVV10, 76 bound states moved by 0.06 eV on average (5% of the binding), and three were lower by 0.2 to 0.9 eV. 126 reactions' tops moved by 0.15 eV (13% of their mean distance from the gas's level): 12 were lower by 0.2 to 1.3 eV, and 14 higher by 0.2 to 1.0. So the fastest rate at 250 °C moved over a hundredfold on 17 of 75 faces. Both searches share their potentials and their rules for sites, and can miss the same path. These are calculated steps on ideal slabs, and no forecast of whether or where a film grows, even where the methods agree. A rule that we built on such steps called 22 of 50 published cases of selective deposition rightly (44%), where always saying “no selectivity” gets 25."], "members": [{"member": "BuSH [butanethiol]", "note": "[C₄H₉S]* + Ru(tmm)(CO)₃ → [C₄H₉S]Ru(tmm)(CO)₂* + CO, where the inhibitor's group is in square brackets.", "r²SCAN+rVV10": 1.75, "rev-vdW-DF2": 1.94, "optB88-vdW": 1.53}]}]}